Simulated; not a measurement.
{"property": "how strain changes a point defect's energies", "host": "hexagonal La2O3", "formula": "La2O3", "defect": "Hf on a site of La paired with an interstitial H", "symbol": "Hf_La–H_i", "method": "Plane-wave PAW DFT, in a supercell of 120 sites with one k-point away from Γ, Gaussian smearing of 0.01 eV and no symmetry, at 0 K and without vibrations, dispersion or spin–orbit coupling. Each charge starts from its own lowest site, structure and spin, which a search of many sites, rebonded shapes and random moves had found in r²SCAN and HSE06, without strain and with an older build. HSE06 relaxed the atoms to 0.005 eV/Å without strain, and to 0.01 at each strain of the series. DD-r²SCAN and r²SCAN each moved the atoms again, without strain. Each method has its own lattice and elastic constants, and its cutoff's middle is 510 eV in HSE06, 570 eV in DD-r²SCAN and 570 eV in r²SCAN. DD-r²SCAN is a dielectric-dependent global hybrid on r²SCAN, whose 22.5% of exact exchange is the inverse of r²SCAN's optical permittivity. Each relaxed cell was searched for lower electronic states. A strained one starts from the unstrained structure and magnetic order, so another form may come lower under strain. Dipoles come from the stress less the perfect supercell's, averaged over the defect's own symmetry. Charged formation energies have Kumagai and Oba's correction, with r²SCAN's static permittivity and its slope in the strain. Their dipoles take the band edge's own slope, in place of the program's estimated offset.", "known_error": "Against measurements, and as a share of their mean size, HSE06 missed the volumes of 12 dopants in Si, Ge, GaAs and diamond by 20% on average, the pressure shifts of 16 levels in Si, Ge, GaAs and InP by 19%, and the traceless dipoles of 6 defects in Si and diamond by 26%, with every clear sign right. Most of those levels' shifts are largely the band's own. No other host was checked, and so no oxide or nitride.", "definitions": "Strain and stress are positive in tension. The conventional cell's a lies along x and its b in the plane of x and y, and tensors are listed as xx, yy, zz, yz, xz and xy. The elastic dipole is minus the formation energy's slope in the strain, with the atoms' chemical potentials fixed. The relaxation volume is that energy's slope in the pressure, where 1 Å³ is 6.24 meV/GPa. It's the crystal's change of volume at a fixed number of sites. An atom's listed neighbours are only its nearest, and may leave out bonds that are over about a tenth longer. A charged defect's values depend on where its electrons go, and have the Fermi level tied to the valence band's top unless they name the conduction band. Where a strain splits either edge, dipoles and slopes take its mean, while the series takes the highest valence state and the lowest conduction one. In this host two valleys of the valence band's top are nearly level, so its slope is a blend of theirs. Under biaxial strain the crystal is a film on the named plane with a free face, and under uniaxial stress a bar along the named direction with free sides, both by linear elasticity. Slopes are for the printed orientation under each equivalent plane or direction. The series takes at each sign the one that lowers the energy most, as if the defect could turn. Each charge is oriented and turned by itself, so the difference of two charges' printed slopes needn't be a level's. The values hold only for the printed form and its copies under the host's symmetry. Any form on an unlike site or along an unlike bond wasn't strained, though it can lie close in energy and have slopes of the other sign.", "notes": ["By the search it can also take the charge -2 and -1, at which it wasn't strained."], "host_crystal": {"space_group": "P-3m1", "a_b_c_Å": {"HSE06": [3.919, 3.919, 6.139], "DD-r²SCAN": [3.923, 3.923, 6.111], "r²SCAN": [3.935, 3.935, 6.127]}, "volume_per_atom_Å3": {"HSE06": 16.33, "DD-r²SCAN": 16.29, "r²SCAN": 16.43}, "bulk_modulus_GPa": {"HSE06": 117, "DD-r²SCAN": 121, "r²SCAN": 116}, "elastic_constants_in_HSE06_GPa": {"C11": 215, "C12": 127, "C13": 83, "C14": 35, "C24": -35, "C33": 138, "C44": 63, "C56": 35, "C66": 44}, "band_gap_eV": {"HSE06": 5.28, "DD-r²SCAN": 6.05, "r²SCAN": 4.23}, "gap_under_pressure_meV_per_GPa": {"HSE06": 5.2, "DD-r²SCAN": 3.0, "r²SCAN": 1.8}, "dipole_to_add_per_unit_charge_for_the_conduction_band_in_HSE06_eV": [3.6, 3.6, -1.3, 0.0, 0.0, 0.0]}, "states": [{"charge": 2, "net_spin_μB": 0, "structure_in_HSE06": {"point_group_within_0.1_Å": "1", "in_words": "One Hf has 5 O at 2.01 to 2.12 Å, and lies 0.40 Å from a site of La, which in the perfect crystal has 7 neighbours at a mean 2.53 Å. One H lies between the sites, with 1 O at 0.98 Å. The host's other largest moves are O by 1.04 Å, O by 0.58 Å, O by 0.38 Å and O by 0.35 Å.", "nearest_atoms_Å": ["H 0.76 0.74 -0.67", "Hf -0.76 -0.74 0.68", "O 1.54 0.64 -1.26", "O -0.55 1.20 0.23", "O -2.60 -1.49 1.09", "O 1.10 -1.46 1.08", "O -0.75 -0.44 2.73", "O -0.73 -2.21 -0.84", "O -3.05 0.69 -1.24"]}, "Bader_charges_and_volumes_in_HSE06": "Hf +2.64 e and 11.4 Å³; H +0.58 e and 1.4 Å³; the perfect host's La +2.13 e and 18.6 Å³; the perfect host's O -1.42 e and 14.8 Å³", "elastic_dipole_eV": {"HSE06": [0.6, -3.0, 4.9, -1.1, 1.1, 0.5], "DD-r²SCAN": [-0.5, -4.3, 4.4, -1.4, 1.1, 0.6], "r²SCAN": [-1.3, -4.8, 5.4, -1.4, 1.1, 0.6]}, "relaxation_volume_Å3": {"HSE06": 3.5, "DD-r²SCAN": 2.5, "r²SCAN": 3.2}, "relaxation_volume_with_the_Fermi_level_at_the_conduction_band_Å3": {"HSE06": 5.2, "DD-r²SCAN": 3.5, "r²SCAN": 3.7}, "slopes_of_the_formation_energy": {"meV_per_%_of_biaxial_strain": {"(0 0 1)": {"HSE06": 83, "DD-r²SCAN": 103, "r²SCAN": 130}}, "meV_per_%_of_strain_under_uniaxial_stress": {"[1 0 0]": {"HSE06": -27, "DD-r²SCAN": -23, "r²SCAN": -15}, "[1 1 0]": {"HSE06": 37, "DD-r²SCAN": 41, "r²SCAN": 44}, "[0 1 0]": {"HSE06": 32, "DD-r²SCAN": 41, "r²SCAN": 45}}}}, {"charge": 0, "net_spin_μB": 0, "structure_in_HSE06": {"point_group_within_0.1_Å": "m", "in_words": "One H lies between the sites, with 2 La at 2.44 Å, 7 O at 2.53 to 2.85 Å and 4 La at 2.64 to 2.81 Å. One Hf has 6 O at 2.10 to 2.17 Å, and lies 0.22 Å from a site of La, which in the perfect crystal has 7 neighbours at a mean 2.53 Å. The host's other largest moves are O by 1.05 Å, O by 0.51 Å, O by 0.51 Å and O by 0.50 Å.", "nearest_atoms_Å": ["H 0.00 -2.20 -0.82", "Hf 0.00 2.20 0.82", "O 0.00 0.37 -0.20", "O 1.61 3.11 -0.20", "O -1.61 3.11 -0.20", "O 1.55 1.30 2.02", "O -1.55 1.31 2.02", "O 0.00 4.02 1.99", "La 1.81 -1.21 0.49", "La -1.81 -1.21 0.49", "O 2.05 -1.18 -1.88", "O -2.05 -1.18 -1.88", "O 2.04 -3.50 -0.03", "O -2.04 -3.50 -0.03", "La 0.00 -0.20 -2.54", "O 0.00 -4.70 -1.87", "La 0.00 -4.56 0.55", "La 1.93 -3.46 -2.44", "O 0.00 -2.22 2.02", "La -1.93 -3.46 -2.44"]}, "Bader_charges_and_volumes_in_HSE06": "H -0.60 e and 7.5 Å³; Hf +2.72 e and 10.3 Å³", "elastic_dipole_eV": {"HSE06": [-0.6, -3.3, 3.9, -0.7, 0.0, 0.0], "DD-r²SCAN": [-2.8, -5.3, 2.6, -0.5, 0.0, 0.0], "r²SCAN": [-2.5, -4.8, 2.7, -0.5, 0.0, 0.0]}, "relaxation_volume_Å3": {"HSE06": 2.2, "DD-r²SCAN": 0.3, "r²SCAN": 0.5}, "slopes_of_the_formation_energy": {"meV_per_%_of_biaxial_strain": {"(0 0 1)": {"HSE06": 86, "DD-r²SCAN": 114, "r²SCAN": 108}}, "meV_per_%_of_strain_under_uniaxial_stress": {"[1 0 0]": {"HSE06": -14, "DD-r²SCAN": -3, "r²SCAN": -1}, "[1 1 0], [0 1 0]": {"HSE06": 29, "DD-r²SCAN": 34, "r²SCAN": 32}}}}], "levels": [{"transition": "(+2/0)", "above_the_valence_band_eV": {"HSE06": 3.35, "DD-r²SCAN": 3.78, "r²SCAN": 2.6}, "growth_of_its_distance_from_the_valence_band_meV_per_GPa": {"HSE06": -4, "DD-r²SCAN": -7, "r²SCAN": -8}, "growth_of_its_distance_from_the_conduction_band_meV_per_GPa": {"HSE06": 9, "DD-r²SCAN": 10, "r²SCAN": 10}}], "agreement_of_the_methods": "Each of the defect's volumes and slopes has 3 methods. Of the 12 that aren't close to zero, they agree on every sign, and their range is a median 31% of the largest size. They agree on the order of the charges' volumes.", "series_in_HSE06": {"hydrostatic_pressure": {"volume_change_%": [-1.5, 0.0, 1.5], "pressure_GPa": [1.81, 0.0, -1.7], "band_gap_eV": [5.284, 5.28, 5.272], "charge_+2": {"change_in_formation_energy_meV": [40, 0, -49], "the_same_at_the_conduction_band_meV": [49, 0, -64], "mean_distance_from_Hf_to_its_5_nearest_O_Å": [2.048, 2.051, 2.054], "mean_distance_from_H_to_its_1_nearest_O_Å": [0.983, 0.983, 0.984]}, "charge_0": {"change_in_formation_energy_meV": [15, 0, -37], "mean_distance_from_H_to_its_4_nearest_La_Å": [2.556, 2.563, 2.571], "mean_distance_from_Hf_to_its_6_nearest_O_Å": [2.132, 2.134, 2.136]}, "(+2/0)_above_the_valence_band_eV": [3.341, 3.354, 3.36]}, "biaxial_strain_on_(0 0 1)": {"strain_%": [-2.0, -1.0, 0.0, 1.0, 2.0], "stress_GPa": [-5.24, -2.52, 0.0, 2.3, 4.39], "volume_change_per_unit_strain": 0.79, "band_gap_eV": [5.377, 5.353, 5.28, 5.163, 5.05], "rise_of_the_valence_top_beyond_its_mean_slope_meV": [62, 15, 0, 29, 56], "charge_+2": {"change_in_formation_energy_meV": [-78, -61, 0, 124, 211], "the_same_at_the_conduction_band_meV": [117, 86, 0, -109, -248], "mean_distance_from_Hf_to_its_5_nearest_O_Å": [2.044, 2.048, 2.051, 2.054, 2.056], "mean_distance_from_H_to_its_1_nearest_O_Å": [0.982, 0.983, 0.983, 0.984, 0.985]}, "charge_0": {"change_in_formation_energy_meV": [-218, -98, 0, 73, 113], "mean_distance_from_H_to_its_4_nearest_La_Å": [2.534, 2.548, 2.563, 2.576, 2.589], "mean_distance_from_Hf_to_its_6_nearest_O_Å": [2.129, 2.132, 2.134, 2.136, 2.138]}, "(+2/0)_above_the_valence_band_eV": [3.284, 3.335, 3.354, 3.328, 3.305]}, "uniaxial_stress_along_[1 0 0]_unless_another_is_named": {"strain_%": [-1.0, 0.0, 1.0], "stress_GPa": [-0.83, 0.0, 0.81], "volume_change_per_unit_strain": 0.13, "band_gap_eV": [5.257, 5.28, 5.249], "rise_of_the_valence_top_beyond_its_mean_slope_meV": [35, 0, 14], "charge_+2": {"direction": ["[1 1 0]", null, "[1 0 0]"], "change_in_formation_energy_meV": [32, 0, -1], "the_same_at_the_conduction_band_meV": [-13, 0, -63], "mean_distance_from_Hf_to_its_5_nearest_O_Å": [2.049, 2.051, 2.05], "mean_distance_from_H_to_its_1_nearest_O_Å": [0.983, 0.983, 0.984]}, "charge_0": {"direction": ["[1 1 0]", null, "[1 0 0]"], "change_in_formation_energy_meV": [-39, 0, -22], "mean_distance_from_H_to_its_4_nearest_La_Å": [2.557, 2.563, 2.556], "mean_distance_from_Hf_to_its_6_nearest_O_Å": [2.133, 2.134, 2.134]}, "(+2/0)_above_the_valence_band_eV": [3.318, 3.354, 3.343]}}, "run_times": ["HSE06 relaxation and search for lower states of the perfect supercell, in the DFT code (120 atoms): 48 s on one H200.", "HSE06 relaxation and search for lower states, in the DFT code, 2 runs (121 atoms): 34 s each on one H100.", "HSE06 relaxations and searches for lower states under strain of the perfect supercell, in the DFT code, 4 runs (120 atoms): 49 to 87 s each on one H200.", "HSE06 relaxations and searches for lower states under strain, in the DFT code, 2 runs (121 atoms): 201 to 206 s each on one H100.", "DD-r²SCAN relaxation and search for lower states of the perfect supercell, in the DFT code (120 atoms): 39 s on one H200.", "DD-r²SCAN relaxation and search for lower states, in the DFT code, 2 runs (121 atoms): 45 s each on one H100.", "r²SCAN relaxation and search for lower states of the perfect supercell, in the DFT code (120 atoms): 177 s on 8 vCPUs (AMD EPYC).", "r²SCAN relaxation and search for lower states, in the DFT code, 2 runs (121 atoms): 352 to 475 s each on 8 vCPUs (AMD EPYC 9755)."]}